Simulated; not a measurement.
{"formula": "LaCo2BC", "space_group": "Cmcm", "property": "orbital make-up of the electronic states", "method": {"name": "r²SCAN, with Löwdin's projections of the states", "program": "our DFT code", "known_error": "In our tests on 61 crystals, our DFT code and VASP agreed within 0.05 eV on a centre and 1 point on a share nine times in ten, but another choice of orbitals often changes a share by 10 to 60% of itself, and typically moves a centre by 0.1 eV, or by 0.3 for an early metal's d and 0.7 for a metal's p."}, "notes": ["Our DFT code projects the states on free atoms' orbitals, made orthogonal by Löwdin's method, and our own script averages over energy, so counts and shares are approximate.", "A shell's centre is the mean energy of the middle 80% of its filled states, over all its element's atoms, and its marks are the means around their 10% and 90% points. Its count includes its share of the bonds, so a formally empty shell has one too.", "Energies are from the Fermi level, and states are counted down to −12 eV, or −17 for La 5d, B 2p and C 2p. A shell may have gaps between its marks, so its centre is a mean and needn't be a level. Weight in a distant band can pull a mark far out, and the centre too.", "Densities of states are of both spins, and are converged to about 5%, except beside narrow peaks and in dips. Those at the Fermi level are averaged over about 0.1 eV, so beside a steep edge they take in its tail.", "The rest of the states lies in shells that aren't named, such as most elements' outer s, or in no orbital, as between the atoms. Most metals' empty p shells aren't projected on, so their neighbours' counts and shares take in part of that weight.", "The d shell of La is wide enough to take in part of the neighbours' states, so its weight in the filled states and at the Fermi level can be too high.", "The f shell of La is empty in the free atom, so its count is mixed in from other states, and its weight in the filled states and at the Fermi level depends much on the projection."], "caution": "The crystal's structure or ground state is in some doubt; see the notes after the results.", "structure": {"cell": {"a": 3.898, "b": 10.044, "c": 6.554}, "sites": [["La", "4c", 0, 0.4484, 0.25], ["Co", "8f", 0, 0.1734, 0.0565], ["B", "4c", 0, 0.7351, 0.25], ["C", "4a", 0, 0, 0]], "relaxed_in": "r²SCAN", "starting_structure": "a guess, made by putting other elements into a structure that a learned potential had relaxed, and scaling its cell"}, "values": {"filled_shells": {"La 5d": {"electrons_per_atom": 2.3, "centre_eV": -3.63, "lower_mark_eV": null, "upper_mark_eV": -0.6}, "La 4f": {"electrons_per_atom": 0.2, "centre_eV": -2.37, "lower_mark_eV": -6.7, "upper_mark_eV": -0.4}, "Co 3d": {"electrons_per_atom": 7.7, "centre_eV": -2.22, "lower_mark_eV": -4.3, "upper_mark_eV": -0.6}, "B 2p": {"electrons_per_atom": 2.5, "centre_eV": -2.82, "lower_mark_eV": -5.5, "upper_mark_eV": -0.7}, "C 2p": {"electrons_per_atom": 3.1, "centre_eV": -3.74, "lower_mark_eV": -7.1, "upper_mark_eV": -1.2}}, "states_at_the_fermi_level_per_eV_per_atom": 0.6, "mean_states_per_eV_per_atom_in_ranges_from_the_fermi_level": {"−1.5 to 0 eV": 0.89, "−0.3 to 0 eV": 0.73, "0 to 0.3 eV": 0.42, "0 to 1.5 eV": 0.63}, "shares_at_the_fermi_level_percent": {"Co 3d": 63, "La 5d": 11, "B 2p": 10, "C 2p": 8, "La 4f": 2, "the rest": 6}, "states_at_the_fermi_level_per_eV_per_atom_of_its_element": {"La 5d": 0.33, "La 4f": 0.062, "Co 3d": 0.95, "B 2p": 0.29, "C 2p": 0.24}}, "ground_state": {"method": "r²SCAN", "program": "our DFT code", "energy_above_hull_meV_per_atom": 367, "magnetic_order": "antiferromagnetic"}, "notes_on_the_results": {"notes": ["Part of La 5d lies far down, among the s bands, which pull its lower mark down to −9.8 eV, so that isn't given as a value.", "Within 1.5 eV of the Fermi level the density of states, per eV and atom and averaged over about 0.1 eV, is highest (1.34) at the lower end of that range. Within 1.5 eV of the Fermi level it is lowest (0.39) at +0.25 eV.", "The remaining notes are on the crystal's structure and ground state.", "DFT often gives a metal weak moments that the real one lacks, so this one's may not be real."]}, "run_times": {"this_property": ["Our DFT code, r²SCAN single point with density of states (20 atoms, 216 k-points, 1,190-point k-mesh for the density of states, spin-polarised): 2.1 min on 16 vCPUs (AMD EPYC)."]}}